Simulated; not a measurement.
{"series": "Paramagnetic Sc on a cation's site, where that cation's formal charge and the defect's charge add to +4, with S = 1/2", "what_changes": "the host or the site, and with them perhaps the atom that holds the spin", "about": "These values are gathered from the members' own records, and the series may have further members that aren't given here. A pair of members is compared in the methods that have both. The methods disagree on it if two put it in opposite orders, each by more than any stated margin, and it's otherwise too close to tell if one is within that margin. Signs are counted likewise. A percentage is null where the mean size is within the margin. Agreement between methods doesn't show that they're right.", "quantities": [{"quantity": "the isotropic hyperfine coupling of ⁴⁵Sc, in MHz", "methods_and_checks": ["These are calculated by DFT in VASP, in HSE06, a dielectric-dependent PBE0, r²SCAN and PBEsol, all at HSE06's static structure, with no spin–orbit coupling. Even in the hybrids, a small isotropic part can be off by tens of per cent or more for that reason, as each record's tests on radicals show. Each cell has one k-point. For the same spin density a coupling goes as 1/S. Against measured couplings, HSE06's median error in size was 7% for nuclei other than transition-metal guests' own, which passed our check, and 39% for those, which missed it: d³ and d⁵ ions were too small, and the d⁷ and d⁸ ions of Co, Ni and Cu too large."], "members": [{"member": "Sc_Al(+1) in α-Al₂O₃", "HSE06": 4.7, "DD-PBE0": 4.71, "r²SCAN": 5.01, "PBEsol": 3.45}, {"member": "Sc_Ge(0) in rutile GeO₂", "HSE06": -11.4, "DD-PBE0": -11.4, "r²SCAN": -10.1, "PBEsol": -5.81}, {"member": "Sc_Hf(0) in Hf₀.₅Zr₀.₅O₂ in hafnia's polar orthorhombic form, with Hf and Zr in alternate (001) planes", "note": "a small coupling of Zr is rough; perhaps not the lowest state", "HSE06": -14.7, "DD-PBE0": -14.0, "r²SCAN": -16.5, "PBEsol": -10.1}, {"member": "Sc_Hf(0) in hafnon, HfSiO₄", "note": "perhaps not the lowest state", "HSE06": -8.97, "DD-PBE0": -9.17, "r²SCAN": -7.04, "PBEsol": -3.84}, {"member": "Sc_Hf(0) in monoclinic HfO₂", "note": "perhaps not the lowest state", "HSE06": -11.9, "DD-PBE0": -11.6, "r²SCAN": -13.5, "PBEsol": -8.13}, {"member": "Sc_Hf(0) in polar orthorhombic HfO₂", "note": "its own record has a further note; perhaps not the lowest state", "HSE06": -14.6, "DD-PBE0": -13.9, "r²SCAN": -16.3, "PBEsol": -9.83}, {"member": "Sc_In(+1) in bixbyite In₂O₃", "note": "on site 2 of In's 2 kinds (6 O at a mean 2.19 Å in the crystal)", "HSE06": -16.8, "DD-PBE0": -16.4, "r²SCAN": -16.5, "PBEsol": -9.92}, {"member": "Sc_La(+1) in hexagonal La₂O₃", "HSE06": -8.63, "DD-PBE0": -8.44, "r²SCAN": -8.72, "PBEsol": -3.05}, {"member": "Sc_Si(0) in orthorhombic Si₂N₂O", "HSE06": -22.2, "DD-PBE0": -23.4, "r²SCAN": -24.7, "PBEsol": -14.6}, {"member": "Sc_Si(0) in α-quartz SiO₂", "HSE06": -20.2, "DD-PBE0": -22.2, "r²SCAN": -25.8, "PBEsol": -18.9}, {"member": "Sc_Si(0) in β-Si₃N₄", "HSE06": -19.0, "DD-PBE0": -19.0, "r²SCAN": -18.7, "PBEsol": -12.3}, {"member": "Sc_Sn(0) in rutile SnO₂", "HSE06": -10.6, "DD-PBE0": -10.6, "r²SCAN": -12.0, "PBEsol": -6.41}, {"member": "Sc_Ti(0) in anatase TiO₂", "note": "perhaps not the lowest state", "HSE06": -9.73, "DD-PBE0": -9.0, "r²SCAN": -11.7, "PBEsol": -7.91}, {"member": "Sc_Y(+1) in bixbyite Y₂O₃", "note": "on site 1 of Y's 2 kinds (6 O at a mean 2.28 Å in the crystal)", "HSE06": -11.1, "DD-PBE0": -11.3, "r²SCAN": -12.0, "PBEsol": -7.55}, {"member": "Sc_Zr(0) in monoclinic ZrO₂", "note": "a small coupling of Zr is rough; perhaps not the lowest state", "HSE06": -12.2, "DD-PBE0": -11.7, "r²SCAN": -14.1, "PBEsol": -8.58}], "agreement": {"margin": 1.0, "all methods": {"on_each_member's_sign": {"agree": 15, "disagree": 0}, "on_each_pair's_order": {"agree": 84, "disagree": 3, "too_close_to_tell": 18}}, "DD-PBE0 against HSE06": {"on_each_member's_sign": {"agree": 15, "disagree": 0}, "on_each_pair's_order": {"agree": 91, "disagree": 0, "too_close_to_tell": 14}, "mean_difference": -0.00467, "mean_absolute_difference_as_percent_of_the_mean_size": 3.6, "mean_absolute_difference_in_changes_between_members_as_percent_of_their_mean_size": 11.2}, "r²SCAN against HSE06": {"on_each_member's_sign": {"agree": 15, "disagree": 0}, "on_each_pair's_order": {"agree": 89, "disagree": 2, "too_close_to_tell": 14}, "mean_difference": -1.02, "mean_absolute_difference_as_percent_of_the_mean_size": 12.0, "mean_absolute_difference_in_changes_between_members_as_percent_of_their_mean_size": 29.7}, "PBEsol against HSE06": {"on_each_member's_sign": {"agree": 15, "disagree": 0}, "on_each_pair's_order": {"agree": 87, "disagree": 2, "too_close_to_tell": 16}, "mean_difference": 4.26, "mean_absolute_difference_as_percent_of_the_mean_size": 33.7, "mean_absolute_difference_in_changes_between_members_as_percent_of_their_mean_size": 38.5}}}, {"quantity": "the net spin in the space that is nearer to the guest than to any other atom, in electrons", "methods_and_checks": ["These are calculated by DFT in VASP, in HSE06, a dielectric-dependent PBE0, r²SCAN and PBEsol, all at HSE06's static structure, with no spin–orbit coupling. Even in the hybrids, a small isotropic part can be off by tens of per cent or more for that reason, as each record's tests on radicals show. Each cell has one k-point. For the same spin density a coupling goes as 1/S. Against measured couplings, HSE06's median error in size was 7% for nuclei other than transition-metal guests' own, which passed our check, and 39% for those, which missed it: d³ and d⁵ ions were too small, and the d⁷ and d⁸ ions of Co, Ni and Cu too large."], "members": [{"member": "Sc_Al(+1) in α-Al₂O₃", "HSE06": 0.001, "DD-PBE0": 0.001, "r²SCAN": 0.001, "PBEsol": 0.002}, {"member": "Sc_Ge(0) in rutile GeO₂", "HSE06": -0.008, "DD-PBE0": -0.008, "r²SCAN": -0.009, "PBEsol": -0.006}, {"member": "Sc_Hf(0) in Hf₀.₅Zr₀.₅O₂ in hafnia's polar orthorhombic form, with Hf and Zr in alternate (001) planes", "note": "a small coupling of Zr is rough; perhaps not the lowest state", "HSE06": -0.011, "DD-PBE0": -0.011, "r²SCAN": -0.012, "PBEsol": -0.01}, {"member": "Sc_Hf(0) in hafnon, HfSiO₄", "note": "perhaps not the lowest state", "HSE06": -0.002, "DD-PBE0": -0.002, "r²SCAN": -0.002, "PBEsol": -0.001}, {"member": "Sc_Hf(0) in monoclinic HfO₂", "note": "perhaps not the lowest state", "HSE06": -0.009, "DD-PBE0": -0.009, "r²SCAN": -0.011, "PBEsol": -0.009}, {"member": "Sc_Hf(0) in polar orthorhombic HfO₂", "note": "its own record has a further note; perhaps not the lowest state", "HSE06": -0.01, "DD-PBE0": -0.011, "r²SCAN": -0.012, "PBEsol": -0.01}, {"member": "Sc_In(+1) in bixbyite In₂O₃", "note": "on site 2 of In's 2 kinds (6 O at a mean 2.19 Å in the crystal)", "HSE06": -0.012, "DD-PBE0": -0.012, "r²SCAN": -0.012, "PBEsol": -0.009}, {"member": "Sc_La(+1) in hexagonal La₂O₃", "HSE06": -0.008, "DD-PBE0": -0.009, "r²SCAN": -0.011, "PBEsol": -0.008}, {"member": "Sc_Si(0) in orthorhombic Si₂N₂O", "HSE06": -0.008, "DD-PBE0": -0.007, "r²SCAN": -0.012, "PBEsol": -0.009}, {"member": "Sc_Si(0) in α-quartz SiO₂", "HSE06": -0.017, "DD-PBE0": -0.011, "r²SCAN": -0.022, "PBEsol": -0.018}, {"member": "Sc_Si(0) in β-Si₃N₄", "HSE06": -0.006, "DD-PBE0": -0.006, "r²SCAN": -0.008, "PBEsol": -0.004}, {"member": "Sc_Sn(0) in rutile SnO₂", "HSE06": -0.009, "DD-PBE0": -0.009, "r²SCAN": -0.011, "PBEsol": -0.009}, {"member": "Sc_Ti(0) in anatase TiO₂", "note": "perhaps not the lowest state", "HSE06": -0.004, "DD-PBE0": -0.004, "r²SCAN": -0.005, "PBEsol": -0.003}, {"member": "Sc_Y(+1) in bixbyite Y₂O₃", "note": "on site 1 of Y's 2 kinds (6 O at a mean 2.28 Å in the crystal)", "HSE06": -0.011, "DD-PBE0": -0.011, "r²SCAN": -0.011, "PBEsol": -0.008}, {"member": "Sc_Zr(0) in monoclinic ZrO₂", "note": "a small coupling of Zr is rough; perhaps not the lowest state", "HSE06": -0.008, "DD-PBE0": -0.009, "r²SCAN": -0.011, "PBEsol": -0.009}], "agreement": {"margin": 0.02, "all methods": {"on_each_member's_sign": {"agree": 0, "disagree": 0, "too_close_to_tell": 15}, "on_each_pair's_order": {"agree": 0, "disagree": 0, "too_close_to_tell": 105}}, "DD-PBE0 against HSE06": {"on_each_member's_sign": {"agree": 0, "disagree": 0, "too_close_to_tell": 15}, "on_each_pair's_order": {"agree": 0, "disagree": 0, "too_close_to_tell": 105}, "mean_difference": 0.000267, "mean_absolute_difference_as_percent_of_the_mean_size": null, "mean_absolute_difference_in_changes_between_members_as_percent_of_their_mean_size": null}, "r²SCAN against HSE06": {"on_each_member's_sign": {"agree": 0, "disagree": 0, "too_close_to_tell": 15}, "on_each_pair's_order": {"agree": 0, "disagree": 0, "too_close_to_tell": 105}, "mean_difference": -0.00173, "mean_absolute_difference_as_percent_of_the_mean_size": null, "mean_absolute_difference_in_changes_between_members_as_percent_of_their_mean_size": null}, "PBEsol against HSE06": {"on_each_member's_sign": {"agree": 0, "disagree": 0, "too_close_to_tell": 15}, "on_each_pair's_order": {"agree": 0, "disagree": 0, "too_close_to_tell": 105}, "mean_difference": 0.000733, "mean_absolute_difference_as_percent_of_the_mean_size": null, "mean_absolute_difference_in_changes_between_members_as_percent_of_their_mean_size": null}}}]}